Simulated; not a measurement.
{"material": "Pnma Cr₃C₂(001) on Fm-3m LaP(100)", "family": "metals on semiconductors and insulators", "design": {"substrate": "LaP", "film": "Cr3C2", "fit": 1}, "method": "One abrupt interface between two stoichiometric slabs in vacuum, at 0 K, with the film strained to the substrate. Indices are on the axes of each space group's standard setting. Each crystal was relaxed beforehand in r²SCAN+rVV10 in VASP. The learned potential PET-MAD ranked its faces and endings, and with D3 chose the arrangement, and but for magnetic metals and some other magnets set the film's thinning and inner displacements and each slab's far face, which DFT holds as they are. r²SCAN+rVV10 in our DFT code (PAW, 480 eV, dipole correction) relaxed up to 6 Å on each side of the interface, and the same atoms of each slab alone, for up to three pairs of endings. The values are those of the pair with the highest work of separation less the cost of its two cuts, which is the potential's less what the bare slabs gain in DFT. Band edges are those of the unstrained bulk crystals in HSE06, plus any spin–orbit shift from r²SCAN in VASP, lined up by the atoms' potentials in each slab's middle, and followed to the interface along any field there.", "check_against_measurements": {"summary": "The barriers were compared with published measurements on 249 pairs, whatever face was measured and with a pair's two barriers related by its measured gap, and were 0.45 eV off for electrons and 0.53 for holes (root mean square), with the largest misses on wide gaps. Their differences between two substrates under one metal beat predicting none, though for electrons only narrowly without the gaps of over 5 eV, but those between two metals on one substrate didn't: they were 0.44 eV off against 0.38, though 70% of those measured at 0.2 eV or more had the right sign. The works were compared with those of 62 pairs, mostly from liquid drops on ceramics or glass and then raised by 28% (the median by which the solid metals' calculated surface energies exceed their liquids' measured surface tensions), and were 0.76 J/m² too high on average, most of all on nitrides, SiC and diamond, and their differences were worse than predicting none (1.04 against 0.54 J/m²). The dipole is unchecked. Where two metals' barriers were calculated to differ by 0.65 eV or more, the measured difference was typically a third of that, so a ranking of metals is the calculation's, and may not hold in real contacts. The 25 electron barriers that were calculated at 0.6 eV or less, with 1.5 eV or more for holes, were 0.5 eV too low on average. About a fifth of the library was added after this comparison: most of its magnets, ordered alloys and semimetals, every crystal of over 24 atoms, and those with Pr, Nd or a noble gas. Eleven electron barriers with those metals, seven of them Cr's, were then 0.77 eV off, or 0.43 without Cr on BN, which was 2.2 eV too low. Three more were stopped unfinished.", "properties": {"electron barrier": {"bar": "missed, with an error in a change of substrate of 0.63 eV, against a bar of 0.40 and 1.31 for predicting no change", "least_change_taken_as_resolved": "0.65 eV"}, "hole barrier": {"bar": "missed, with an error in a change of substrate of 0.80 eV, against a bar of 0.40 and 1.71 for predicting no change", "least_change_taken_as_resolved": "0.8 eV"}}, "failed": {"a barrier's change between two metals on one substrate": "an error of 0.44 eV, against a bar of 0.40 and 0.38 for predicting no change", "work of separation": "an error in a change of 1.04 J/m², against a bar of 0.45 and 0.54 for predicting no change"}}, "known_limit": "Against measurements of liquid metals on crystals with a gap, this method's works of separation did worse than predicting no change. They are those of ideal, clean faces, and can be many times the measured ones, above all on diamond, SiC and nitrides. Our DFT code often warns that a k-mesh, which is shifted off Γ, lacks the crystal's symmetry. For 107 bulk crystals with that warning, the HSE06 gaps were within 0.1 eV of VASP's. Its effect on the slabs is untested.", "warnings": ["Nothing tests whether the two crystals would react, or whether this interface could be grown. Other faces, endings or oxygen contents can give very different values."], "caution": "Some of these results are doubtful; see the notes after them.", "substrate": {"formula": "LaP", "space_group": "Fm-3m", "lattice_lengths_A": [6.05, 6.05, 6.05], "face": "(100)", "cells_in_the_ending": 1, "outer_planes_before_relaxing": "LaP, LaP at 3.0 Å", "hse06_gap_eV": 0.07, "r2scan_rvv10_gap_without_spin_orbit_coupling_eV": 0.05, "spin_orbit_coupling_included": true, "bare_ionisation_energy_eV": 3.98, "bare_electron_affinity_eV": 3.9}, "film": {"formula": "Cr3C2", "space_group": "Pnma", "lattice_lengths_A": [5.432, 2.79, 11.383], "face": "(001)", "cells_in_the_ending": 1, "outer_planes_before_relaxing": "Cr, CrC at 0.4 Å, CrC at 1.8 Å, Cr at 2.2 Å", "note": "The lattice lengths are the unstrained crystal's, and the bare levels the strained film's.", "bare_work_function_eV": 4.86}, "fit": "5 cells of Cr₃C₂(001) on 4 of LaP(100), with [1-10] along [001], in 73.2 Å² and 164 atoms; the film is strained by −0.4% and −3.0% in the plane and +1.6% along its normal", "values": {"electron_barrier_eV": -0.47, "hole_barrier_eV": 0.54, "work_of_separation_J_per_m2": 2.47, "shortest_distance_across_A": 2.27, "interface_dipole_eV": 1.42}, "standard_errors": {"electron_barrier_eV": 0.47, "hole_barrier_eV": 0.47, "interface_dipole_eV": 0.47}, "definitions": {"electron_barrier_eV": "The substrate's conduction edge less the Fermi level.", "hole_barrier_eV": "The Fermi level less the substrate's valence edge.", "work_of_separation_J_per_m2": "The energy to part the interface into two relaxed slabs, with the film still strained.", "shortest_distance_across_A": "The shortest distance between an atom of the substrate and one of the film.", "interface_dipole_eV": "How far joining raises the film's levels against the substrate's, from where a common vacuum level puts them.", "standard_errors": "Rough allowances for tied endings, a field in a slab, charge in r²SCAN's bands or a semimetal's gap on the k-mesh. They aren't statistical, and leave out the method's own error."}, "search": ["the learned potential PET-MAD, with D3's dispersion, relaxed 32 placings of 2 pairs of endings, and has a work of separation of 2.53 J/m² for this one", "LaP ends, before relaxing and in one cell of its face, in LaP, LaP at 3.0 Å", "Cr₃C₂ ends, before relaxing and in one cell of its face, in Cr, CrC at 0.4 Å, CrC at 1.8 Å, Cr at 2.2 Å"], "other_endings": ["in the same DFT with Cr₃C₂ ending in CrC, CrC at 0.9 Å, Cr at 2.3 Å, CrC at 2.7 Å, which ranks 0.84 J/m² behind: electron barrier −0.40 eV, hole barrier 0.48 eV, dipole +0.86 eV and work of separation 1.62 J/m² (its joined cell's furthest atom, of C, moved 0.45 Å; less sure, for charge in r²SCAN's own bands and a negative barrier)"], "bonding": "shortest distance across 2.27 Å (C–P, the film's atom first); contacts within 1.17 times their covalent radii and 0.7 Å of both atoms' shortest: Cr–P 13.7 per nm² at 2.29–2.75 Å, Cr–La 9.6 per nm² at 2.65–3.21 Å, C–La 5.5 per nm² at 2.88–3.23 Å", "structure": {"cell_A": [[4.278, 4.278, 0.0], [-8.556, 8.556, 0.0], [0.0, 0.0, 48.0]], "symbols": "La P La P La P La P La P La P La P La P La P La P La P La P La P La P La P La P La P La P La P La P La P La P La P La P La P La P La P La P La P La P La P La P C Cr Cr C Cr Cr C C Cr Cr C Cr Cr C Cr Cr C C Cr Cr C Cr Cr C Cr Cr C C Cr Cr C Cr Cr C Cr Cr C C Cr Cr C Cr Cr C Cr Cr C C Cr Cr C Cr Cr C Cr Cr C C Cr Cr C Cr Cr C Cr Cr C C Cr Cr C Cr Cr C Cr Cr C C Cr Cr C Cr Cr C Cr Cr C C Cr Cr C Cr Cr C Cr Cr C C Cr Cr", "substrate_atoms": 64, "positions_from_the_learned_potential_A": [[-2.14, 6.43, 7.42], [-4.28, 4.29, 7.37], [-4.28, 4.29, 10.36], [-2.14, 6.42, 10.33], [-2.14, 6.42, 13.34], [-4.28, 4.28, 13.34], [-4.28, 4.28, 16.36], [-2.14, 6.42, 16.36], [-2.14, 6.42, 19.39], [-4.28, 4.28, 19.39], [-4.28, 4.28, 22.41], [-2.14, 6.42, 22.41], [-2.14, 6.42, 25.39], [0.03, 8.52, 25.49], [-4.27, 4.31, 28.55], [-2.12, 6.45, 28.9], [-6.41, 6.43, 7.42], [-4.28, 8.56, 7.37], [-4.28, 8.56, 10.36], [-2.14, 10.7, 10.33], [-6.42, 6.42, 13.34], [-4.28, 8.56, 13.34], [-4.28, 8.56, 16.36], [-6.42, 6.42, 16.36], [-6.42, 6.42, 19.39], [-4.28, 8.56, 19.39], [-4.28, 8.56, 22.41], [-6.42, 6.42, 22.41], [-2.13, 10.64, 25.36], [-4.31, 8.53, 25.45], [-4.44, 8.49, 28.45], [-2.23, 10.58, 28.21], [2.14, 2.15, 7.42], [-0.0, 0.01, 7.37], [0.0, 0.01, 10.36], [2.13, 2.14, 10.33], [2.14, 2.14, 13.34], [0.0, 0.0, 13.34], [0.0, 0.0, 16.36], [2.14, 2.14, 16.36], [2.14, 2.14, 19.39], [0.0, 0.0, 19.39], [0.0, 0.0, 22.41], [2.14, 2.14, 22.41], [-6.42, 10.68, 25.32], [4.25, 4.28, 25.33], [-4.27, 12.74, 28.17], [2.0, 2.1, 28.98], [-2.14, 2.15, 7.42], [-0.0, 4.29, 7.37], [0.0, 4.29, 10.36], [2.13, 6.42, 10.33], [-2.14, 2.14, 13.34], [0.0, 4.28, 13.34], [0.0, 4.28, 16.36], [-2.14, 2.14, 16.36], [-2.14, 2.14, 19.39], [0.0, 4.28, 19.39], [0.0, 4.28, 22.41], [-2.14, 2.14, 22.41], [-2.1, 2.19, 25.34], [0.02, 4.3, 25.38], [0.28, 4.48, 28.25], [-1.72, 2.28, 28.92], [-3.07, 4.66, 40.63], [0.34, 7.23, 40.48], [-1.46, 3.77, 40.08], [-1.34, 8.09, 39.87], [-3.41, 4.55, 38.53], [-0.64, 6.9, 38.29], [-1.67, 3.7, 38.09], [-0.55, 8.36, 36.9], [-1.6, 5.15, 36.7], [-3.12, 3.22, 36.31], [-1.05, 3.91, 35.18], [-0.84, 8.25, 34.86], [-2.56, 4.82, 34.3], [0.67, 7.33, 33.99], [-0.54, 4.06, 32.8], [-4.14, 4.3, 32.43], [-2.27, 4.92, 32.21], [0.06, 7.18, 31.06], [-2.32, 3.42, 30.9], [-1.78, 7.94, 30.8], [-3.93, 7.23, 40.63], [-4.79, 5.51, 40.48], [-2.32, 6.34, 40.08], [-2.19, 10.66, 39.87], [-4.27, 7.12, 38.53], [-1.49, 9.47, 38.29], [-2.52, 6.27, 38.09], [-5.68, 6.65, 36.9], [-2.46, 7.72, 36.7], [-3.98, 5.79, 36.31], [-1.89, 6.47, 35.17], [-5.98, 6.55, 34.87], [-3.42, 7.39, 34.33], [-4.45, 5.62, 34.01], [-1.42, 6.63, 32.91], [-5.02, 6.84, 32.47], [-3.13, 7.48, 32.33], [-5.12, 5.38, 31.08], [-3.25, 6.07, 30.94], [-2.5, 10.57, 30.49], [-4.78, 9.79, 40.63], [-5.65, 8.08, 40.48], [-3.18, 8.9, 40.08], [-7.33, 8.95, 39.87], [-5.13, 9.68, 38.53], [-6.63, 7.76, 38.29], [-3.38, 8.84, 38.09], [-6.54, 9.21, 36.9], [-3.31, 10.29, 36.7], [-4.83, 8.36, 36.31], [-2.74, 9.05, 35.18], [-6.85, 9.12, 34.87], [-4.25, 9.98, 34.34], [-5.3, 8.19, 34.06], [-2.26, 9.24, 32.89], [-5.84, 9.43, 32.54], [-3.95, 10.12, 32.3], [-5.94, 7.97, 31.17], [-4.06, 8.66, 31.11], [-7.64, 8.83, 30.81], [2.92, 3.81, 40.63], [2.05, 2.09, 40.48], [-4.03, 11.47, 40.08], [0.37, 2.96, 39.87], [2.57, 3.7, 38.53], [1.07, 1.77, 38.29], [-4.23, 11.4, 38.09], [1.17, 3.22, 36.9], [-8.45, 8.57, 36.7], [-5.69, 10.92, 36.31], [-3.59, 11.62, 35.18], [0.85, 3.13, 34.86], [3.45, 3.99, 34.3], [-6.14, 10.78, 34.07], [-7.38, 7.52, 32.86], [1.84, 3.49, 32.46], [3.73, 4.07, 32.21], [1.7, 1.96, 31.35], [-4.91, 11.14, 30.88], [0.1, 2.72, 30.57], [2.06, 6.37, 40.63], [1.2, 4.66, 40.48], [-0.61, 1.2, 40.08], [-0.48, 5.52, 39.87], [1.72, 6.26, 38.53], [0.22, 4.33, 38.29], [-0.81, 1.14, 38.09], [0.31, 5.79, 36.9], [-0.75, 2.59, 36.7], [2.01, 4.93, 36.31], [-0.19, 1.36, 35.18], [0.01, 5.68, 34.86], [-1.71, 2.27, 34.3], [1.54, 4.78, 34.02], [0.28, 1.51, 32.86], [0.96, 6.01, 32.45], [-1.42, 2.35, 32.25], [0.79, 4.53, 31.14], [2.74, 5.2, 30.89], [-0.89, 5.51, 30.74]], "relaxed_positions_A": [[-2.14, 6.43, 7.42], [-4.28, 4.29, 7.37], [-4.28, 4.29, 10.36], [-2.14, 6.42, 10.33], [-2.14, 6.42, 13.34], [-4.28, 4.28, 13.34], [-4.28, 4.28, 16.36], [-2.14, 6.42, 16.36], [-2.14, 6.42, 19.39], [-4.28, 4.28, 19.39], [-4.28, 4.28, 22.41], [-2.14, 6.42, 22.41], [-2.13, 6.43, 25.45], [0.04, 8.54, 25.51], [-4.29, 4.32, 28.59], [-2.12, 6.45, 28.9], [-6.41, 6.43, 7.42], [-4.28, 8.56, 7.37], [-4.28, 8.56, 10.36], [-2.14, 10.7, 10.33], [-6.42, 6.42, 13.34], [-4.28, 8.56, 13.34], [-4.28, 8.56, 16.36], [-6.42, 6.42, 16.36], [-6.42, 6.42, 19.39], [-4.28, 8.56, 19.39], [-4.28, 8.56, 22.41], [-6.42, 6.42, 22.41], [-2.15, 10.64, 25.4], [-4.32, 8.53, 25.49], [-4.44, 8.48, 28.46], [-2.28, 10.58, 28.28], [2.14, 2.15, 7.42], [-0.0, 0.01, 7.37], [0.0, 0.01, 10.36], [2.13, 2.14, 10.33], [2.14, 2.14, 13.34], [0.0, 0.0, 13.34], [0.0, 0.0, 16.36], [2.14, 2.14, 16.36], [2.14, 2.14, 19.39], [0.0, 0.0, 19.39], [0.0, 0.0, 22.41], [2.14, 2.14, 22.41], [-6.43, 10.68, 25.33], [4.24, 4.29, 25.35], [-4.29, 12.72, 28.21], [1.97, 2.08, 29.07], [-2.14, 2.15, 7.42], [-0.0, 4.29, 7.37], [0.0, 4.29, 10.36], [2.13, 6.42, 10.33], [-2.14, 2.14, 13.34], [0.0, 4.28, 13.34], [0.0, 4.28, 16.36], [-2.14, 2.14, 16.36], [-2.14, 2.14, 19.39], [0.0, 4.28, 19.39], [0.0, 4.28, 22.41], [-2.14, 2.14, 22.41], [-2.11, 2.2, 25.37], [0.03, 4.31, 25.41], [0.28, 4.48, 28.32], [-1.76, 2.24, 28.93], [-3.1, 4.64, 40.66], [0.32, 7.2, 40.51], [-1.49, 3.75, 40.11], [-1.36, 8.07, 39.9], [-3.44, 4.53, 38.56], [-0.66, 6.88, 38.32], [-1.69, 3.68, 38.11], [-0.57, 8.34, 36.93], [-1.63, 5.13, 36.73], [-3.15, 3.2, 36.34], [-1.04, 3.9, 35.2], [-0.85, 8.23, 34.89], [-2.55, 4.81, 34.33], [0.67, 7.32, 34.03], [-0.57, 4.03, 32.84], [-4.16, 4.27, 32.48], [-2.3, 4.89, 32.25], [0.0, 7.14, 31.13], [-2.37, 3.39, 30.9], [-1.82, 7.9, 30.84], [-3.95, 7.21, 40.66], [-4.81, 5.49, 40.51], [-2.34, 6.32, 40.11], [-2.22, 10.64, 39.9], [-4.29, 7.1, 38.56], [-1.52, 9.44, 38.32], [-2.55, 6.25, 38.11], [-5.7, 6.62, 36.93], [-2.48, 7.7, 36.73], [-4.0, 5.77, 36.34], [-1.89, 6.46, 35.2], [-5.99, 6.53, 34.9], [-3.41, 7.38, 34.36], [-4.46, 5.6, 34.06], [-1.43, 6.59, 32.92], [-5.03, 6.83, 32.53], [-3.15, 7.46, 32.35], [-5.19, 5.34, 31.16], [-3.29, 6.04, 30.98], [-2.5, 10.54, 30.56], [-4.81, 9.77, 40.66], [-5.67, 8.06, 40.51], [-3.2, 8.88, 40.11], [-7.35, 8.92, 39.9], [-5.15, 9.66, 38.56], [-6.65, 7.73, 38.32], [-3.4, 8.82, 38.11], [-6.56, 9.19, 36.93], [-3.34, 10.26, 36.73], [-4.86, 8.33, 36.34], [-2.74, 9.03, 35.2], [-6.85, 9.1, 34.9], [-4.25, 9.97, 34.36], [-5.3, 8.18, 34.08], [-2.26, 9.22, 32.91], [-5.86, 9.42, 32.57], [-3.98, 10.08, 32.31], [-6.0, 7.95, 31.23], [-4.08, 8.61, 31.09], [-7.68, 8.82, 30.84], [2.89, 3.78, 40.66], [2.03, 2.07, 40.51], [-4.05, 11.45, 40.11], [0.35, 2.94, 39.9], [2.55, 3.67, 38.56], [1.05, 1.74, 38.32], [-4.26, 11.38, 38.11], [1.14, 3.2, 36.93], [-8.47, 8.55, 36.73], [-5.71, 10.9, 36.34], [-3.59, 11.61, 35.21], [0.86, 3.11, 34.89], [3.45, 3.97, 34.34], [-6.15, 10.77, 34.08], [-7.41, 7.49, 32.88], [1.83, 3.46, 32.51], [3.69, 4.04, 32.26], [1.69, 1.96, 31.32], [-4.94, 11.13, 30.93], [0.03, 2.72, 30.66], [2.04, 6.35, 40.66], [1.17, 4.64, 40.51], [-0.63, 1.18, 40.11], [-0.51, 5.5, 39.9], [1.7, 6.24, 38.56], [0.2, 4.31, 38.32], [-0.83, 1.12, 38.11], [0.29, 5.77, 36.93], [-0.77, 2.56, 36.73], [1.99, 4.91, 36.34], [-0.18, 1.34, 35.2], [-0.0, 5.66, 34.89], [-1.7, 2.26, 34.33], [1.54, 4.77, 34.05], [0.26, 1.49, 32.87], [0.95, 5.99, 32.51], [-1.46, 2.33, 32.27], [0.78, 4.52, 31.16], [2.71, 5.17, 30.92], [-0.92, 5.46, 30.79]], "largest_force_eV_per_A": 0.06}, "notes_on_the_results": {"warnings": ["r²SCAN all but closes LaP's gap, so its edges are less sure.", "The Fermi level has reached r²SCAN's own conduction band, whose carriers hold it back, so the barriers are less sure. The edges are read just behind the relaxed atoms.", "A negative barrier's size isn't reliable, since the edges were corrected after the charge had settled, and the k-mesh misses the band's extremum. It means that there is little or no barrier, and that the other is about the gap."]}, "run_times": ["structure search with the learned potential PET-MAD and D3 (164 atoms): 227 s on 16 vCPUs (AMD EPYC).", "r²SCAN+rVV10 potentials and edges of a bulk crystal in our DFT code (2 atoms): 5 s on 16 vCPUs (AMD EPYC).", "HSE06 band edges of a bulk crystal in our DFT code (2 atoms): 6 s on 16 vCPUs (AMD EPYC).", "r²SCAN+rVV10 relaxation of a slab in our DFT code, 5 runs (64 to 164 atoms): 63 to 1,533 s each on 16 vCPUs (AMD EPYC, Intel Xeon).", "r²SCAN+rVV10 single point of a slab in our DFT code, 2 runs (164 atoms): 256 to 358 s each on 60 vCPUs (AMD EPYC).", "r²SCAN+rVV10 single point of a slab in our DFT code, 3 runs (64 to 100 atoms): 61 to 143 s each on 16 vCPUs (Intel Xeon)."]}